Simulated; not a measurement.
{"subject": "a clean grain boundary", "material": "MoSi2 (C11b)", "boundary": "(102)[010] symmetric tilt boundary", "method": "Plane-wave PAW DFT in our DFT code, at 0 K, without vibrations or spin–orbit coupling. The cell is a periodic bicrystal of 60 atoms, with two equivalent boundaries about 13 Å apart. r²SCAN relaxed its atoms (to 0.01 eV/Å, from a shaken start in place of the program's test for saddles) and its third vector, with the other two held at r²SCAN's bulk lattice. The boundary's energy is the bicrystal's excess over the perfect crystal, on the same k-points in the plane. The work of separation is the energy to part one boundary into two faces in the same repeat, so it has no plastic work and no larger reconstruction. The faces are as the cut leaves them, and may keep part of the boundary. r²SCAN relaxed the faces on a coarser mesh, and their energy is on the bicrystal's. The values in PBEsol and RPBE are single points on r²SCAN's structures, scaled evenly to each method's own bulk volume. The bicrystal's mesh has 112 k-points, a Gaussian smearing of 0.15 eV is extrapolated to none, and the smooth cutoff's middle is 450 eV in r²SCAN, 450 eV in PBEsol and 450 eV in RPBE. The search for lower electronic states was on for these energies.", "search": "Potentials only proposed the structures. 3,785 trials, many with annealing, varied the grains' slide and the boundary's number of atoms, in repeats of up to 2 coincidence cells, at the crystal's own composition. Most ran on the learned potential NEP89, and the learned potential PET-MAD ranked the best. The first two searches, which were independent, ended on the same energy. r²SCAN relaxed 4 candidates, and this is the lowest that ended soundly, or the simplest within 0.003 J/m² plus 0.7% of it. The cut is the weakest that the potential found among 39 flat and wavy ones.", "lab_check": "Our energies of conducting compounds' boundaries have no lab check, as we found no usable measurement.", "our_tests": "These are of samples from all our crystals. Of 62 boundaries searched again, about three times as long and from other seeds, 4 fell by 3 to 5% in energy and no other by over 1%. In 30, grains 1.7 times as thick changed the energy by 1.3% on average (at most 6.5%), and the excess volume by 0.03 Å (10% of its mean). Relaxing 13 again, with no symmetry and the program's own tolerances and test for saddles, left 12 within 0.5%, while one grain of the other transformed. On six, VASP's r²SCAN was within 3% of our DFT code's in the work of separation, and in the energy within 4%, or 0.003 J/m² for a twin of 0.02.", "doubts": ["Its work of separation is an upper bound, as a larger repeat or a further search may find a weaker cut.", "Some of these results are doubtful; see the notes after them."], "geometry": {"relation": "The upper grain is the lower one turned by 180° about the boundary's normal.", "disorientation_deg": 79, "lower_grain's_directions": {"x": "[010]", "y": "[-201]"}, "r²SCAN_lattice_constants_A": [3.202, 3.202, 7.818], "in_series": ["symmetric tilt about [010], at 101° (the tilt angle, which is 0° on (001))", "twins by 180° about the boundary's normal"]}, "boundary_energy_J_m2": {"r²SCAN": 2.026, "PBEsol": 2.128, "RPBE": 1.848}, "work_of_separation_J_m2": {"r²SCAN": 2.83, "PBEsol": 3.05, "RPBE": 2.36}, "agreement": "The methods agree on the sign of the boundary's energy, and span 14% of r²SCAN's value. The methods agree on the sign of the work of separation, and span 24% of r²SCAN's value.", "r²SCAN_form": {"about": "A bond joins unlike atoms within 3.28 Å, so any between like atoms go uncounted. An atom is disturbed if its nearest shells, of twelve or more atoms, lie, as a root mean square, over a tenth of the shortest bond from their places in either grain. A hole's radius is the distance from its middle to the nearest nucleus. Counts are for one boundary.", "excess_volume_A3_per_A2": 0.41, "repeat_in_coincidence_cells": 1, "repeat's_area_A2": 32.4, "the_boundary's_plane_is": "no mirror or glide plane", "disturbed_atoms_per_nm2": 52.5, "net_bonds_missing_per_nm2": 18.5, "bonds_cut_in_separation_per_nm2": 21.6, "shortest_distances_A": {"bicrystal": {"Mo–Mo": 3.04, "Mo–Si": 2.46, "Si–Si": 2.24}, "bulk": {"Mo–Mo": 3.2, "Mo–Si": 2.6, "Si–Si": 2.58}}, "roomiest_hole's_radius_A": {"bicrystal": 2.15, "bulk": 1.73}}, "r²SCAN_sites": {"about": "The 12 most disturbed of the boundary's unlike sites, and then the bulk's.", "columns": ["element", "height_over_the_boundary_A", "in_each_repeat", "bonds", "shortest_bond_A", "mean_bond_A", "voronoi_volume_A3"], "rows": [["Si", -0.38, 1, 3, 2.5, 2.63, 16.5], ["Si", 0.88, 1, 3, 2.58, 2.62, 13.4], ["Si", -0.52, 1, 4, 2.48, 2.54, 15.8], ["Si", -0.29, 1, 4, 2.46, 2.5, 13.0], ["Mo", -0.27, 1, 9, 2.49, 2.6, 14.2], ["Mo", -1.9, 1, 8, 2.46, 2.51, 13.1], ["Mo", 1.22, 1, 9, 2.56, 2.59, 14.1], ["Mo", 2.38, 1, 10, 2.58, 2.65, 14.1], ["Si", 3.03, 1, 5, 2.48, 2.61, 13.1], ["Mo", -2.97, 1, 8, 2.55, 2.58, 14.7], ["Si", -3.33, 1, 5, 2.56, 2.62, 15.7], ["Si", -2.38, 1, 5, 2.57, 2.65, 14.7], ["Mo", "bulk", null, 10, 2.6, 2.61, 13.3], ["Si", "bulk", null, 5, 2.6, 2.61, 13.4]]}, "r²SCAN_other_forms": [{"repeat_in_coincidence_cells": 2, "boundary_energy_J_m2": 2.091, "excess_volume_A3_per_A2": 0.43}, {"repeat_in_coincidence_cells": 1, "boundary_energy_J_m2": 2.109, "excess_volume_A3_per_A2": 0.43}], "r²SCAN_structure": {"about": "The relaxed bicrystal, in Cartesian Å. One boundary lies at z = 12.79, and the other at about 0.", "cell": [[3.202, 0.0, 0.0], [0.0, 10.106, 0.0], [0.0, 0.0, 25.583]], "atoms": ["Si 1.60 6.66 0.88", "Mo 1.60 4.11 1.22", "Si 0.00 2.07 1.58", "Si 1.60 10.07 1.82", "Mo 0.00 8.13 2.38", "Si 1.60 6.02 3.03", "Si 0.00 4.07 3.21", "Mo 1.60 2.05 3.62", "Si 0.00 0.05 4.00", "Si 1.60 8.15 4.44", "Mo 0.00 6.10 4.93", "Si 1.60 4.06 5.33", "Si 0.00 2.03 5.70", "Mo 1.60 0.05 6.11", "Si 0.00 8.16 6.54", "Si 1.60 6.10 6.97", "Mo 0.00 4.07 7.36", "Si 1.60 2.07 7.82", "Si 0.00 0.06 8.23", "Mo 1.60 8.17 8.57", "Si 0.00 6.10 8.98", "Si 1.60 4.09 9.46", "Mo 0.00 2.05 9.82", "Si 1.60 0.13 10.41", "Si 0.00 8.16 10.62", "Mo 1.60 6.21 10.89", "Si 0.00 4.91 12.27", "Si 0.00 2.36 12.41", "Si 1.60 8.07 12.50", "Mo 0.00 9.97 12.53", "Si 1.60 3.44 13.67", "Mo 1.60 6.00 14.01", "Si 0.00 8.03 14.37", "Si 1.60 0.04 14.61", "Mo 0.00 1.98 15.17", "Si 1.60 4.08 15.82", "Si 0.00 6.04 16.01", "Mo 1.60 8.05 16.41", "Si 0.00 10.06 16.79", "Si 1.60 1.96 17.23", "Mo 0.00 4.01 17.72", "Si 1.60 6.04 18.12", "Si 0.00 8.07 18.49", "Mo 1.60 10.06 18.90", "Si 0.00 1.95 19.33", "Si 1.60 4.01 19.76", "Mo 0.00 6.03 20.15", "Si 1.60 8.04 20.61", "Si 0.00 10.05 21.02", "Mo 1.60 1.94 21.37", "Si 0.00 4.01 21.77", "Si 1.60 6.02 22.25", "Mo 0.00 8.06 22.62", "Si 1.60 9.98 23.20", "Si 0.00 1.95 23.41", "Mo 1.60 3.90 23.68", "Si 0.00 5.19 25.06", "Si 0.00 7.75 25.20", "Si 1.60 2.04 25.29", "Mo 0.00 0.13 25.32"]}, "notes_on_the_results": {"doubts": ["Few or none of the search's random starts led straight to this form, so a lower one may well exist."]}, "run_times": ["search for the boundary's low forms, on the learned potential NEP89 (in LAMMPS) and the learned potential PET-MAD, 4 runs: 737 to 1,166 s each on 16 vCPUs (AMD EPYC).", "r²SCAN relaxation of the bulk, in our DFT code (3 atoms): 138 s on 16 vCPUs (AMD EPYC).", "r²SCAN relaxation of one form of the boundary, with single points of it and of the perfect crystal, in our DFT code, 4 runs (60 to 120 atoms): 99 to 192 s each on 16 vCPUs (AMD EPYC).", "r²SCAN single points of the bicrystal and the perfect crystal, in our DFT code, 2 runs (60 atoms): 338 to 376 s each on 16 vCPUs (AMD EPYC).", "search for the weakest cut, on the learned potential PET-MAD (60 atoms): 59 s on 16 vCPUs (AMD EPYC).", "r²SCAN relaxation and single point of the cleaved cell, in our DFT code (60 atoms): 431 s on 16 vCPUs (AMD EPYC).", "PBEsol relaxation of the bulk, in our DFT code (3 atoms): 99 s on 16 vCPUs (AMD EPYC).", "PBEsol single points of the bicrystal and the perfect crystal, in our DFT code (60 atoms): 162 s on 16 vCPUs (AMD EPYC).", "PBEsol single point of the cleaved cell, in our DFT code (60 atoms): 116 s on 16 vCPUs (AMD EPYC).", "RPBE relaxation of the bulk, in our DFT code (3 atoms): 151 s on 16 vCPUs (AMD EPYC).", "RPBE single points of the bicrystal and the perfect crystal, in our DFT code (60 atoms): 117 s on 16 vCPUs (AMD EPYC).", "RPBE single point of the cleaved cell, in our DFT code (60 atoms): 113 s on 16 vCPUs (AMD EPYC).", "r²SCAN single points of the bicrystal and the perfect crystal, in our DFT code (120 atoms): 257 s on 32 vCPUs (AMD EPYC)."]}